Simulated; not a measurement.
{"reaction": "Rh(cod)Cp + Br → Rh(cyclo[CH2CH2CHCHCH2CHCHCH])Cp + HBr", "what": "Abstraction in the gas: Br takes H from C.", "abbreviations": {"cod": "1,5-cyclooctadiene, C8H12", "Cp": "cyclopentadienyl, C5H5"}, "about": "One reaction of two uncharged molecules in the gas. The first is a precursor for atomic layer or chemical vapour deposition, a fragment of one or the product of its earlier exchanges, and the other a co-reactant, etchant, by-product or radical that it may meet. Such reactions run where doses overlap, and are only analogues of those on a surface. The reaction was listed by rule, so the same pair may react faster in another way, and its molecules may never have been made. Each is taken as a monomer, though some, such as BH3 and many of Al's, dimerise. Formulas show which atoms are joined, and no multiple bonds.", "method": {"program": "PySCF 2.15.1, in Gaussian basis sets with density fitting. Elements beyond Kr have scalar-relativistic core potentials, and lighter ones no relativity.", "search": "The learned potential OrbMol-v2 searched each molecule's shapes, conformers and spins. It sought the path from random guesses with the bonds half made, and by drawing the free molecules together, and followed each saddle down on both sides. Isomers of one complex are taken to interconvert freely.", "structures": "The lowest few forms of each molecule and the lowest path's saddles were relaxed in ωB97X-D3(BJ), in def2-TZVP with def2-SVP on C and H. So were that path's intermediates, and the reactants' complex and the deepest one where the potential binds them by over 34 kJ/mol, in one whole spin. That functional also gave the harmonic vibrations (by finite differences), the dipoles, the Mayer bond orders and the Hirshfeld charges, whose free atoms are spherical, spin-restricted Hartree–Fock ones.", "energies": "Single points on those structures in def2-TZVPD, with no counterpoise correction. ωB97M-V is the main method, and each molecule has the spin that is lowest in it. Open shells are unrestricted, and so is a singlet saddle, pair's complex or molecule with a partly filled d shell, where ωB97X-D3(BJ) finds that lower. Those states were tested for stability only in that functional, from which the others start. The d⁰ molecules of Cr, Ru and Os were tested too, unless a doubt says otherwise, but are taken as open shells only where all four functionals prefer that by 8 kJ/mol or more, since exact exchange favours it. Other singlet molecules are restricted and untested. r²SCAN has no exact exchange, and usually puts barriers too low. Spin–orbit coupling is left out, but for the levels of free O, OH and halogen atoms, which are from separate first-order PBE0 runs in our DFT code.", "thermal_terms": "Ideal gases at 1 bar, of rigid rotors with unscaled harmonic vibrations, each in one conformer. The entropy of modes under about 100 cm⁻¹ is damped by Grimme's formula. All the methods share these terms."}, "known_errors": ["Against measurements on small molecules, ωB97M-V missed three of our five marks. Its reaction enthalpies are off by 7 kJ/mol on average (8%) in 27 cases with no transition metal, which passed, and by 20 (24%) in 14 with one, which missed. Its 16 rates of abstraction are off threefold on average, which passed. Its 12 other rates are off twentyfold, and their changes between like cases by 106%, which missed. The worst are its only two of transition metals: Ti(NMe2)4 with NH3 is ten million times too slow, for no known reason, and Fe(CO)4 with H2, which changes spin, 20,000 times too fast. Its 20 activation energies are off by 7 kJ/mol (42%), which missed. In that order CCSD(T), which lacks that Ti case, is off by 6%, 16%, elevenfold, eightfold and 21%. Four more cases have no calculated rate. Nearly all the rates are of silanes and germanes, and none is of Mo, W, Ru, Rh or Ir, nor of an exchange between centres, a silylation, an addition to an oxo or a transfer of O.", "In 47 random cases with a rate, most of them small, a separate search from other random starts gave one over ten times higher in 1 (2%), by 300,000 times, and over ten times lower in 2.", "DFT refines only the potential's lowest saddle for a stage, unless that fails. "], "molecules": {"Rh(cod)Cp": {"spin": "singlet", "reacting_bonds": ["C–H 1.10 Å, order 0.93"], "charges_e": ["Rh +0.35", "C -0.08"], "dipole_D": 0.19, "symmetry_number": 1}, "Br": {"spin": "doublet", "dipole_D": 0.0, "symmetry_number": 1}, "Rh(cyclo[CH2CH2CHCHCH2CHCHCH])Cp": {"spin": "doublet", "charges_e": ["Rh +0.35"], "dipole_D": 0.3, "symmetry_number": 1}, "HBr": {"spin": "singlet", "reacting_bonds": ["Br–H 1.42 Å, order 0.99"], "charges_e": ["Br -0.10"], "dipole_D": 0.95, "symmetry_number": 1}}, "reaction_enthalpy_at_298_K_kJ_mol": {"ωB97M-V": 12.9, "PW6B95-D3(BJ)": -1.7, "PBE0-D3(BJ)": 0.1, "r²SCAN-D4": -13.1, "range": "26.0 kJ/mol, of values near zero", "signs": "differ"}, "of_which_zero_point_kJ_mol": -21.4, "reaction_entropy_at_298_K_J_mol_K": 34.5, "ωB97M-V_reaction_free_energy_at_1_bar_kJ_mol": {"100 °C": 0.0, "200 °C": -3.8, "300 °C": -7.7, "400 °C": -11.7}, "paths": [{"whole_spin": "doublet", "tries": 208, "path": "The lowest found, which DFT didn't confirm whole, so it has no rate. A lower one may exist.", "stages": [{"no_saddle_in_DFT": "The potential has one between the reactants' complex and the products' complex. DFT converged no saddle from it.", "electronic_energy_of_the_potentials_saddle_over_the_free_reactants_kJ_mol": {"ωB97M-V": -7.2, "PW6B95-D3(BJ)": -38.0, "PBE0-D3(BJ)": -41.9, "r²SCAN-D4": -58.1, "range": "50.9 kJ/mol, 140% of their mean size", "signs": "agree"}}], "lowest_complexes_found": [{"what": "the reactants' complex", "enthalpy_over_the_free_reactants_at_298_K_kJ_mol": {"ωB97M-V": -102.4, "PW6B95-D3(BJ)": -113.1, "PBE0-D3(BJ)": -107.5, "r²SCAN-D4": -117.3, "range": "14.9 kJ/mol, 14% of their mean size", "signs": "agree"}, "entropy_at_298_K_J_mol_K": -122.0, "parting": ["C–H 1.10 Å, order 0.92"], "forming": ["Br–H 2.78 Å, order 0.00"], "other_bonds_between_the_two": ["Rh–Br 2.76 Å, order 0.65"], "charge_on_the_first_reactants_atoms_e": 0.41, "spin_on_them": 0.77}]}], "run_times": ["search over shapes, conformers and spins, with the learned potential OrbMol-v2, 2 runs (30 to 31 atoms): 213 to 242 s each on 16 vCPUs (AMD EPYC).", "ωB97X-D3(BJ) relaxations and vibrations, and single points in four functionals, in PySCF, 2 runs (30 to 31 atoms): 2,997 to 3,659 s each on 16 vCPUs (AMD EPYC).", "ωB97X-D3(BJ) relaxations and vibrations, and single points in four functionals, in PySCF, 2 runs (1 to 2 atoms): 7 to 10 s each on 4 vCPUs (AMD EPYC).", "search over shapes, conformers and spins, with the learned potential OrbMol-v2 (2 atoms): 14 s on 4 vCPUs (AMD EPYC).", "search for a reaction's path, with the learned potential OrbMol-v2, 2 runs (32 atoms): 1,188 to 1,282 s each on 16 vCPUs (AMD EPYC).", "ωB97X-D3(BJ) saddle search and vibrations, and single points in four functionals, in PySCF (32 atoms): 21,431 s on 16 vCPUs (AMD EPYC).", "ωB97X-D3(BJ) relaxation of a complex, its vibrations, and single points in four functionals, in PySCF (32 atoms): 10,463 s on 16 vCPUs (Intel Xeon)."]}